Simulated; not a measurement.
{"formula": "TaRuBe", "space_group": "P-62m", "property": "plasma frequency and Fermi velocity", "method": {"name": "r²SCAN", "program": "The DFT code and BoltzTraP2 26.3.1", "known_error": "In our tests on 28 metals, its plasma frequencies missed the measured ones by 13% in the median and were mostly too high, most of all in the magnets Fe and FeSn, at 1.7 and 2.6 times the measured."}, "notes": ["BoltzTraP2 interpolated the bands from 360 irreducible k-points. The sums over the Fermi surface are at 300 K, without spin–orbit coupling. The plasma frequency is Drude's, unscreened. All electrons are taken to have one mean free path λ, which isn't calculated. Correlations that make electrons heavier are left out."], "structure": {"cell": {"a": 6.542, "c": 3.132}, "sites": [["Ta", "3f", 0.4082, 0, 0], ["Ru", "3g", 0.7452, 0, 0.5], ["Be", "1a", 0, 0, 0], ["Be", "2d", "1/3", "2/3", 0.5]], "relaxed_in": "r²SCAN", "starting_structure": "a guess, made by putting other elements into another crystal's structure, and relaxing or resizing it with learned potentials"}, "values": {"plasma_frequency_eV": 2.58, "rms_fermi_velocity_1e5_m_per_s": 4.13, "resistivity_times_mean_free_path_1e-16_ohm_m2": 31.5, "lowest_plasma_frequency_eV": 2.19, "highest_plasma_frequency_eV": 3.23, "resistivity_times_mean_free_path_along_best_axis_1e-16_ohm_m2": 21.2, "resistivity_times_mean_free_path_along_worst_axis_1e-16_ohm_m2": 41.6}, "ground_state": {"method": "r²SCAN", "program": "dft", "energy_above_hull_meV_per_atom": 0, "magnetic_order": "none"}, "notes_on_the_results": {"notes": ["The plasma frequency is 2.19 eV in the ab plane and 3.23 along c, with a root mean square of 2.58. On their own k-mesh, these sums have 0.19 states per eV and atom at the Fermi level.", "The resistivity times λ is 41.6 × 10⁻¹⁶ Ω m² in the ab plane and 21.2 along c, with a harmonic mean of 31.5."]}, "run_times": {"this_property": ["r²SCAN single point with band energies, 2 runs (9 atoms, 468 k-points): 12 s (bands at 64 k-points) and 17 s (bands at 154 k-points) on 4 vCPUs (Intel Xeon).", "r²SCAN single point with band energies, 3 runs (9 atoms, 468 k-points): from 11 s (bands at 360 k-points) to 16 s (bands at 320 k-points) on 16 vCPUs (Intel Xeon), summing to 42 s.", "BoltzTraP2, band interpolation and Boltzmann transport, 3 runs (9 atoms): from 3 s (4 bands, 64 irreducible k-points) to 5 s (5 bands, 360 irreducible k-points) on 4 vCPUs (AMD EPYC), summing to 11 s.", "Together these used 14 vCPU-minutes."]}}